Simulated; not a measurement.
{"property": "local vibrational modes of a defect", "host": "polar orthorhombic HfO₂", "formula": "HfO2", "defect": "Ti on a site of Hf paired with an interstitial O", "symbol": "Ti_Hf–O_i", "charge": "0", "space_group_of_the_host": "Pca2_1", "series": ["Local modes of an interstitial O paired with another defect, in polar orthorhombic HfO₂", "Local modes of Ti_Hf–O_i in polar orthorhombic HfO₂, by charge", "Local modes of Ti_Hf–O_i(0) across hosts"], "method": "Every value is calculated by DFT, and not measured, in the plane-wave PAW program VASP 6.6.1, and is in the meta-GGA r²SCAN unless it's under another method's name. The cell has 96 sites, on the lattice of r²SCAN in our DFT code, with one mean-value k-point, a cutoff of 500 eV and the PAW files Hf_sv_GW, O_GW_new and Ti_sv_GW. Each run began with a rough one in PBEsol. The form and spin that it starts from were the lowest at this charge in HSE06, in a search of many sites, shapes and spins in our DFT code, on an earlier build, in which this charge is stable for some Fermi levels. That leaves out states whose carrier spreads into the host's bands. Such a search misses a lower form in about 4% of cases. r²SCAN relaxed that start, and moved the light atom (O#1) by ±0.02 Å along three axes. The other force constants began as the perfect supercell's in r²SCAN, with guessed springs for new bonds. Those that a local mode needs were then calculated, by further moves along it, until at least 95% of it lay along calculated moves. That analysis is by our own code. To compare methods, the screened hybrid HSE06 and the GGAs PBEsol and RPBE were each set to relax the defect in that cell, and to move it there along the highest of those modes, up to three (only the highest of a degenerate set), allowing for a small change in their shape. All keep that one lattice. Each method's own would change its values. There is no dispersion term, spin–orbit coupling, temperature or zero-point expansion of the lattice.", "lab_check": "For modes of heavier atoms, r²SCAN passed a check against 45 measured lines in semiconductors, with none in an oxide. It found no mode for one. Its harmonic values of the rest were 2.0% off on average and 9% at worst, and its changes between defects in one host were 8% off, with the right sign in 269 of the 270 that were over 3%. HSE06 was about 2% off, and PBEsol and RPBE 3 to 4% too low. Over both H and heavier atoms, 45 isotope shifts were 4.6% off. Most of the measured lines were read in abstracts, reviews and tables, and no mode in a gap of the host's bands was among them.", "known_error": "In 95 defects in oxides, nitrides and other crystals with wide gaps, a cell of about twice this size changed local modes by 0.5% on average and 2.6% at most, but for one that relaxed otherwise. A 2×2×2 k-mesh changed those of about 120 defects by 0.2% on average and 3% at most. Harder PAW files at 950 eV changed 115 defects' modes by 0.5% on average and 7% at most. Moving every atom changed three defects' by at most 0.2%. A mode near a band's edge can count as local in one cell and not in another, and one can be missed if it's weakly localised, above all in a gap, or if it lies mostly on a displaced neighbour. Under 1,000 cm⁻¹ HSE06's values, which come from its forces, are now and then rough. ", "definitions": "A local mode here lies outside the perfect crystal's phonon bands (over 1% above their top, or in a gap and 2.5% clear of them), and has at least 30% of its kinetic energy on the light atoms and their neighbours. The defect's other atoms may have modes of their own, which are given apart, and only where they were calculated and lie over 2% above the bands. The point group is that of the atoms within about 3 Å of the defect, to 0.05 Å. Modes that it makes degenerate are given as one, at their mean, since the cell's shape and its k-points can split them, and can lower the point group too. Wavenumbers are harmonic unless they're called anharmonic, and are for each element's commonest isotope. Whether a mode shows in infrared absorption or Raman scattering isn't calculated. A light atom's force constants and own wavenumbers are with every other atom held, along its three principal axes, and aren't lines of a spectrum. Its quartiles are those of the wavenumbers among which its kinetic energy along that axis is shared once all atoms move. Inside the host's bands these are rough, since they rest mostly on the perfect crystal's force constants, and are no sharp lines. A small v is a vacancy.", "notes": ["In the search r²SCAN preferred a somewhat different structure, so in r²SCAN this one may be metastable."], "structure_in_r²SCAN": {"shape": "One Ti lies on a 7-fold site of Hf, with 7 O at 1.94 to 2.09 Å. One O lies 0.85 Å from a 3-fold site of O, with 1 O at 1.44 Å, 1 Ti at 2.09 Å and 2 Hf at 2.16 to 2.74 Å. Those two atoms are 2.09 Å apart. Of the host's other atoms, these have drawn together: Hf–O from 3.42 to 2.80 Å. Of the host's other atoms, these have drawn apart: Hf–O from 2.14 to 3.01 Å.", "point_group": "C1", "atoms_Å": {"O#1": "0.000 0.000 0.000", "O#2": "-0.176 -0.480 1.345", "Ti#3": "0.905 1.123 1.512", "Hf#4": "0.406 -1.604 -1.383", "Hf#5": "-2.198 1.098 -1.201"}, "largest_force_left_eV/Å": 0.005}, "electrons_in_r²SCAN": {"net_spin_μB": 0, "least_gap_within_one_spin_at_the_k_point_eV": 3.12, "energies_of_other_net_spins_above_it_unrelaxed_eV": {"2 μB": 3.42}}, "top_of_the_host's_phonon_bands_in_r²SCAN": "786 cm⁻¹, from the force constants of a perfect cell of 144 sites. Those lack the long-range field of the longest longitudinal optical waves, which may lie higher, or in a gap. Without that field a gap among the optical bands can also close, and a mode in it then isn't listed.", "local_modes": [{"r²SCAN_wavenumber_cm⁻¹": 951, "degeneracy": 1, "lies": "21% above the host's phonon bands", "motion": "It mainly stretches O#2–O#1.", "shares_of_its_kinetic_energy": {"O#1": 0.49, "O#2": 0.48}, "moves_for_a_longest_of_1": {"O#1": "0.08 0.21 -0.97", "O#2": "-0.19 -0.40 0.88", "Ti#3": "0.03 0.04 0.02"}, "changes_of_bonds_with_those_moves": {"O#1–O#2": 1.97, "O#1–Ti#3": 0.61, "O#1–Hf#4": -0.48, "O#1–Hf#5": -0.45}, "isotopes_in_r²SCAN": [{"change": "¹⁸O in place of ¹⁶O at O#1", "wavenumber_cm⁻¹": 925, "shift_cm⁻¹": -26.2}, {"change": "¹⁸O in place of ¹⁶O at O#2", "wavenumber_cm⁻¹": 926, "shift_cm⁻¹": -25.5}], "by_method_cm⁻¹": {"r²SCAN": 951, "HSE06": 1050, "PBEsol": 927, "RPBE": 914}, "methods'_range_as_%_of_their_mean": 14.2}], "light_atoms_in_r²SCAN": [{"atom": "O#1", "neighbours_Å": {"O#2": 1.439, "Ti#3": 2.089, "Hf#4": 2.156, "Hf#5": 2.735}, "principal_axes": [{"axis": "-0.08 -0.09 0.99", "force_constant_eV/Å²": 30.8, "own_wavenumber_cm⁻¹": 724, "quartiles_cm⁻¹": [340, 720, 950]}, {"axis": "0.06 0.99 0.10", "force_constant_eV/Å²": 12.0, "own_wavenumber_cm⁻¹": 451, "quartiles_cm⁻¹": [340, 440, 530]}, {"axis": "0.99 -0.07 0.07", "force_constant_eV/Å²": 6.49, "own_wavenumber_cm⁻¹": 332, "quartiles_cm⁻¹": [230, 340, 360]}]}], "bonds_by_method_Å": {"O#1–O#2": {"r²SCAN": 1.439, "HSE06": 1.41, "PBEsol": 1.435, "RPBE": 1.449}}, "host_crystal": {"primitive_cell_Å": ["0.0000 5.0301 0.0000", "0.0000 0.0000 5.0588", "5.2461 0.0000 0.0000"], "supercell_matrices": {"96 sites": [[0, 0, 2], [1, 2, 0], [-2, 0, 1]]}}, "run_times": ["r²SCAN relaxation, force constants and local modes, in VASP, in the small cell (97 atoms): 3,193 s on 16 vCPUs (AMD EPYC).", "HSE06 relaxation and displacements, in VASP, in the small cell (97 atoms): 8,031 s on 32 vCPUs (AMD EPYC).", "PBEsol relaxation and displacements, in VASP, in the small cell (97 atoms): 730 s on 16 vCPUs (Intel Xeon).", "RPBE relaxation and displacements, in VASP, in the small cell (97 atoms): 1,639 s on 16 vCPUs (AMD EPYC).", "r²SCAN single point at another spin, in VASP, in the small cell (97 atoms): 288 s on 32 vCPUs (AMD EPYC)."]}